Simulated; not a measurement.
{"formula": "La2MgTe4", "space_group": "I-42d", "property": "Bader charges", "method": {"name": "r²SCAN+rVV10, with Bader's analysis of the density", "program": "our DFT code", "known_error": "In our tests on over 100 crystals, our DFT code's and VASP's mean charges of an element differed by 0.01 e in the median, and by about 0.3 e at most, in perchlorates, where our DFT code's match a calculation with all the electrons."}, "notes": ["A Bader charge is not an oxidation state: in a salt it's usually smaller, and in an alloy it also counts how the atoms share the space.", "Our own script averages the atoms' charges, and gives any maximum of the density on a bond between two like atoms of a non-metal or metalloid to those atoms.", "The values leave out spin–orbit coupling.", "The remaining notes are on the crystal's structure and ground state.", "The gap in r²SCAN+rVV10 is typically 20 to 30% too narrow, by our tests.", "With spin–orbit coupling a gap in r²SCAN+rVV10 is usually too narrow, so it needn't be nearer the real one than the gap without."], "values": {"mean_charges_e": {"La": 1.71, "Mg": 1.64, "Te": -1.26}, "mean_basin_volumes_Å3": {"Mg": 7.8, "La": 23.0, "Te": 41.5}}, "structure": {"cell": {"a": 9.357, "c": 10.041}, "sites": [["Mg", "4a", 0, 0, 0], ["La", "8d", 0.379, 0.25, 0.125], ["Te", "16e", 0.0692, 0.1986, 0.3058]], "relaxed_in": "r²SCAN+rVV10", "starting_structure": "a guess, made by putting other elements into a known structure and scaling its cell"}, "ground_state": {"method": "r²SCAN+rVV10", "program": "our DFT code", "energy_above_hull_meV_per_atom": 87, "magnetic_order": "none"}, "run_times": {"this_property": ["Our DFT code, r²SCAN+rVV10 single point with Bader charges (14 atoms, 5×5×5 k-mesh): 55 s on 4 vCPUs (AMD EPYC)."]}}